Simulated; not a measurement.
{"series": "Adsorption of Hf(NMe2)4 on amorphous HfO₂", "what_changes": "how the surface is ended", "about": "These values are gathered from the members' own records, and the series may have further members that aren't given here. A pair of members is compared in the methods that have both. The methods disagree on it if two put it in opposite orders, each by more than any stated margin, and it's otherwise too close to tell if one is within that margin. Signs are counted likewise. A percentage is null where the mean size is within the margin. Agreement between methods doesn't show that they're right.", "quantities": [{"quantity": "adsorption energy, in eV", "methods_and_checks": ["Plane-wave PAW DFT, with one adsorbate in a periodic slab's cell. A learned potential proposed the poses, r²SCAN+rVV10 relaxed the best, and the other functionals took its lowest structure, which they relaxed again on metals and left as it was elsewhere, so another form may be lower in them. Each value is for the lowest structure found in which the adsorbate stays whole, counted from the clean slab and the free adsorbate, and is negative for binding. A member that reacted in every start, or in effect in its lowest structure, is missing. Reactions weren't searched for and no barrier was calculated, so a member with no remark on a lower product may be only metastable too. Members can also differ in their cell, as each one's coverage shows, and unlike surfaces in their slab's thickness and in how fully they're ended."], "members": [{"member": "bare amorphous HfO₂", "note": "0.8 per nm²; N bonded to the surface's Hf at 2.23 Å; its class is unchecked against measurements", "r²SCAN+rVV10": -3.87, "rev-vdW-DF2": -3.23, "RPBE-D3": -3.11, "HSE06-D3": -3.98, "ωB97M-V": -4.14}, {"member": "amorphous HfO₂ with 6.7 F per nm²", "note": "0.8 per nm²; Hf bonded to the surface's F at 2.24 Å, reaching below the outermost atoms; counted from a metastable form of the clean slab; its class is unchecked against measurements", "r²SCAN+rVV10": -2.92, "rev-vdW-DF2": -2.3, "RPBE-D3": -2.3, "HSE06-D3": -2.92, "ωB97M-V": -3.04}, {"member": "amorphous HfO₂ with 6.7 OH per nm²", "note": "0.8 per nm²; Hf bonded to the surface's O at 2.13 Å, hydrogen-bonded, with 1 Hf–O bond of the slab opened; the search also met a lower product of a reaction, at -3.05 eV in r²SCAN+rVV10; its class is unchecked against measurements", "r²SCAN+rVV10": -2.19, "rev-vdW-DF2": -1.83, "RPBE-D3": -1.83, "HSE06-D3": -2.18, "ωB97M-V": -2.24}], "agreement": {"margin": 0.05, "all methods": {"on_each_member's_sign": {"agree": 3, "disagree": 0}, "on_each_pair's_order": {"agree": 3, "disagree": 0}}, "rev-vdW-DF2 against r²SCAN+rVV10": {"on_each_member's_sign": {"agree": 3, "disagree": 0}, "on_each_pair's_order": {"agree": 3, "disagree": 0}, "mean_difference": 0.54, "mean_absolute_difference_as_percent_of_the_mean_size": 18.0, "mean_absolute_difference_in_changes_between_members_as_percent_of_their_mean_size": 16.7}, "RPBE-D3 against r²SCAN+rVV10": {"on_each_member's_sign": {"agree": 3, "disagree": 0}, "on_each_pair's_order": {"agree": 3, "disagree": 0}, "mean_difference": 0.58, "mean_absolute_difference_as_percent_of_the_mean_size": 19.4, "mean_absolute_difference_in_changes_between_members_as_percent_of_their_mean_size": 23.8}, "HSE06-D3 against r²SCAN+rVV10": {"on_each_member's_sign": {"agree": 3, "disagree": 0}, "on_each_pair's_order": {"agree": 3, "disagree": 0}, "mean_difference": -0.0333, "mean_absolute_difference_as_percent_of_the_mean_size": 1.3, "mean_absolute_difference_in_changes_between_members_as_percent_of_their_mean_size": 7.1}, "ωB97M-V against r²SCAN+rVV10": {"on_each_member's_sign": {"agree": 3, "disagree": 0}, "on_each_pair's_order": {"agree": 3, "disagree": 0}, "mean_difference": -0.147, "mean_absolute_difference_as_percent_of_the_mean_size": 4.9, "mean_absolute_difference_in_changes_between_members_as_percent_of_their_mean_size": 13.1}}}]}